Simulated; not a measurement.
{"series": "Adsorption of NHx on diamond(111), with one H on each top C atom", "what_changes": "the number of H", "about": "These values are gathered from the members' own records, and the series may have further members that aren't given here. A pair of members is compared in the methods that have both. The methods disagree on it if two put it in opposite orders, each by more than any stated margin, and it's otherwise too close to tell if one is within that margin. Signs are counted likewise. A percentage is null where the mean size is within the margin. Agreement between methods doesn't show that they're right.", "quantities": [{"quantity": "adsorption energy, in eV", "methods_and_checks": ["Plane-wave PAW DFT, with one adsorbate in a periodic slab's cell. A learned potential proposed the poses, r²SCAN+rVV10 relaxed the best, and the other functionals took its lowest structure, which they relaxed again on metals and left as it was elsewhere, so another form may be lower in them. Each value is for the lowest structure found in which the adsorbate stays whole, counted from the clean slab and the free adsorbate, and is negative for binding. A member that reacted in every start, or in effect in its lowest structure, is missing. Reactions weren't searched for and no barrier was calculated, so a member with no remark on a lower product may be only metastable too. Members can also differ in their cell, as each one's coverage shows, and unlike surfaces in their slab's thickness and in how fully they're ended."], "members": [{"member": "N", "note": "1.1 per nm²; no bond to the surface; the search also met a lower product of a reaction, at -2.82 eV in r²SCAN+rVV10; its class is unchecked against measurements", "r²SCAN+rVV10": -0.1, "rev-vdW-DF2": -0.12, "RPBE-D3": -0.12, "HSE06-D3": -0.08, "ωB97M-V": -0.08}, {"member": "NH2", "note": "1.1 per nm²; no bond to the surface; the search also met a lower product of a reaction, at -0.66 eV in r²SCAN+rVV10; its class is unchecked against measurements", "r²SCAN+rVV10": -0.19, "rev-vdW-DF2": -0.23, "RPBE-D3": -0.21, "HSE06-D3": -0.15, "ωB97M-V": -0.14}, {"member": "NH3", "note": "1.1 per nm²; no bond to the surface; its class is unchecked against measurements", "r²SCAN+rVV10": -0.14, "rev-vdW-DF2": -0.12, "RPBE-D3": -0.14, "HSE06-D3": -0.13, "ωB97M-V": -0.14}], "agreement": {"margin": 0.05, "all methods": {"on_each_member's_sign": {"agree": 3, "disagree": 0}, "on_each_pair's_order": {"agree": 1, "disagree": 0, "too_close_to_tell": 2}}, "rev-vdW-DF2 against r²SCAN+rVV10": {"on_each_member's_sign": {"agree": 3, "disagree": 0}, "on_each_pair's_order": {"agree": 1, "disagree": 0, "too_close_to_tell": 2}, "mean_difference": -0.0133, "mean_absolute_difference_as_percent_of_the_mean_size": 18.6, "mean_absolute_difference_in_changes_between_members_as_percent_of_their_mean_size": 66.7}, "RPBE-D3 against r²SCAN+rVV10": {"on_each_member's_sign": {"agree": 3, "disagree": 0}, "on_each_pair's_order": {"agree": 1, "disagree": 0, "too_close_to_tell": 2}, "mean_difference": -0.0133, "mean_absolute_difference_as_percent_of_the_mean_size": 9.3, "mean_absolute_difference_in_changes_between_members_as_percent_of_their_mean_size": 22.2}, "HSE06-D3 against r²SCAN+rVV10": {"on_each_member's_sign": {"agree": 3, "disagree": 0}, "on_each_pair's_order": {"agree": 1, "disagree": 0, "too_close_to_tell": 2}, "mean_difference": 0.0233, "mean_absolute_difference_as_percent_of_the_mean_size": 16.3, "mean_absolute_difference_in_changes_between_members_as_percent_of_their_mean_size": 33.3}, "ωB97M-V against r²SCAN+rVV10": {"on_each_member's_sign": {"agree": 3, "disagree": 0}, "on_each_pair's_order": {"agree": 1, "disagree": 0, "too_close_to_tell": 2}, "mean_difference": 0.0233, "mean_absolute_difference_as_percent_of_the_mean_size": 16.3, "mean_absolute_difference_in_changes_between_members_as_percent_of_their_mean_size": 55.6}}}]}